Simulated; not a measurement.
{"formula": "CuMnS4", "space_group": "P2_1/c", "property": "magnetic ground state among collinear orders", "method": {"name": "r²SCAN", "program": "dft", "known_error": "On metals of V to Ni other than oxides and halides in our tests, it told rightly whether a magnet has a net moment or is an antiferromagnet in 82 of 96, made strong magnets' net moments 14% too large on average, and gave moments to 13 of 22 that have no magnetic order. Its competing phases and elements may have used any of our builds. Put on one zero, their energies agreed within 0.13 meV per atom in nine of ten, but about one magnetic run in fifty ended in another state."}, "notes": ["The moments are spins alone, and a site's is that within a sphere whose radius is about 0.4 of its atom's shortest bond.", "A label such as S1 counts that element's sites, in the structure's order.", "The polarisation is averaged over about 0.1 eV.", "Moments that are too large can reverse the polarisation's sign, as they do in iron.", "In our tests r²SCAN made most magnetic metals' net moments too large, a few by over half. A weak moment can be several times too large, and even a large one may not be real.", "Without a U, r²SCAN can turn an insulating sulfide or selenide with moments into a metal, as r²SCAN did GaV₄S₈ in our tests, though most such metals had no gap in HSE06 either."], "caution": "Some of these results are doubtful; see the notes after them.", "values": {"magnetic_order": "ferromagnetic", "kind_of_order_is_decided_in_this_method": true, "net_moment_μB_per_formula_unit": 4.14, "magnetisation_T": 0.47, "site_moments_μB": {"Cu": -0.16, "Mn": 4.1, "S1": -0.03}, "spin_polarisation_at_fermi_level_percent": 70, "list_of_orders": [{"order": "parallel spins", "energy_meV_per_magnetic_atom": 0}, {"order": "spins opposed in all of the Mn–Mn pairs at 4.18 Å and none at 5.88 Å", "energy_meV_per_magnetic_atom": 18.5}, {"order": "spins opposed in all of the Mn–Mn pairs at 4.18 Å and all at 5.88 Å", "energy_meV_per_magnetic_atom": 42}, {"order": "spins opposed in half of the Mn–Mn pairs at 4.18 Å and none at 5.88 Å", "energy_meV_per_magnetic_atom": 63}]}, "structure": {"cell": {"a": 5.876, "b": 5.91, "c": 5.925, "beta": 90.3}, "sites": [["Cu", "2a", 0, 0, 0], ["Mn", "2d", 0.5, 0, 0.5], ["S", "4e", 0.0968, 0.1025, 0.3985], ["S", "4e", 0.3929, 0.5981, 0.4025]], "relaxed_in": "r²SCAN", "starting_structure": "a guess, made by putting other elements into another crystal's structure, and relaxing or resizing it with learned potentials"}, "ground_state": {"method": "r²SCAN", "program": "dft", "energy_above_hull_meV_per_atom": 59}, "notes_on_the_results": {"notes": ["By their coarse meshes of k-points, the list's energies can be several meV off.", "This is the lowest state found from 22 collinear starts. The list's distances and energies, per Mn, are from rougher runs with fewer k-points, on one structure close to the final one. With the two compared states relaxed and with the full k-points, the best other state lies 19.3 meV per Mn higher. The list leaves out further states, from +71 up."]}}